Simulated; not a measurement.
{"series": "Ni clusters on Ti(0001)", "what_changes": "the number of atoms", "about": "These values are gathered from the members' own records, and the series may have further members that aren't given here. A pair of members is compared in the methods that have both. The methods disagree on it if two put it in opposite orders, each by more than any stated margin, and it's otherwise too close to tell if one is within that margin. Signs are counted likewise. A percentage is null where the mean size is within the margin. Agreement between methods doesn't show that they're right.", "quantities": [{"quantity": "binding of the last atom, against a lone adatom, in eV", "methods_and_checks": ["Slab DFT in our DFT code, on the lowest flat and heaped clusters that a search with learned potentials and DFT found. Each semilocal method relaxed those, and any hybrid's or VASP's values are single points. A positive binding is a gain. One that breaks or much stretches a bond of the slab counts as reacted, and is used only where no other was found, or where most clusters react. A cluster is heaped if an atom sits on top of others, or stands over 1.2 Å above one and clearly further from the slab, so an upright one counts. Any other is called flat, and can be tilted, puckered or even three-dimensional. Either may be a saddle. This method missed our own marks against measurements. In r²SCAN+rVV10, dimers' binding on metals had a median error of 47% (0.09 eV; always guessing the measured median gives 34%), too strong in 6 of 14, with the right sign in 10 of 11 changes over 0.1 eV. Lone atoms' binding, nearly all on metals, had a median error of 26% (0.53 eV; always guessing the measured median gives 15%), too strong in 21 of 26, with the right sign in 48 of 62 changes over 0.1 eV. Whether the flat cluster of six is the lower gave the observed wetting in 50 of 59 pairs, and wrongly said 'wets' in 9 and 'does not wet' in 0, while guessing that metals alone are wetted gets 50. No nitride, silica or passivated face was among these. The search can miss a form's lowest cluster, and the slab, its mesh or a sheet's cell can be too small. A search of twice the effort from another seed, on 25 random pairs whose surface mostly stays intact, ended over 0.1 eV lower for 8 of 129 structures and as much higher for 1 (by at most 1.2 eV, or 11% of that one's binding against free atoms). It found 6 forms that the first hadn't, and missed 3. With a denser mesh (and a metal one layer thicker) or a wider sheet, the binding per atom of 12 clusters of four against free atoms moved by at most 0.09 eV (2%). Heaped less flat moved by at most 0.11 eV (10% of its mean size), but for one case whose new search missed the lowest heap, by 2.0 eV."], "members": [{"member": "2 atoms", "note": "Its own record lists doubts.", "PBEsol": 0.11, "r²SCAN+rVV10": 0.37, "RPBE": 0.13}, {"member": "3 atoms", "note": "Its own record lists doubts.", "PBEsol": 0.24, "r²SCAN+rVV10": 0.45, "RPBE": 0.22}, {"member": "4 atoms", "note": "Its own record lists doubts.", "PBEsol": 0.24, "r²SCAN+rVV10": 0.45, "RPBE": 0.24}, {"member": "5 atoms", "note": "Its own record lists doubts.", "PBEsol": 0.23, "r²SCAN+rVV10": 0.45, "RPBE": 0.25}, {"member": "6 atoms", "note": "Its own record lists doubts.", "PBEsol": 0.24, "r²SCAN+rVV10": 0.55, "RPBE": 0.21}], "agreement": {"margin": 0.05, "r²SCAN+rVV10 against PBEsol": {"on_each_member's_sign": {"agree": 5, "disagree": 0}, "on_each_pair's_order": {"agree": 4, "disagree": 0, "too_close_to_tell": 6}, "mean_difference": 0.242, "mean_absolute_difference_as_percent_of_the_mean_size": 114.2, "mean_absolute_difference_in_changes_between_members_as_percent_of_their_mean_size": 92.6}, "RPBE against PBEsol": {"on_each_member's_sign": {"agree": 5, "disagree": 0}, "on_each_pair's_order": {"agree": 4, "disagree": 0, "too_close_to_tell": 6}, "mean_difference": -0.002, "mean_absolute_difference_as_percent_of_the_mean_size": 8.5, "mean_absolute_difference_in_changes_between_members_as_percent_of_their_mean_size": 51.9}}}, {"quantity": "energy per atom over the bulk metal, in eV", "methods_and_checks": ["Slab DFT in our DFT code, on the lowest flat and heaped clusters that a search with learned potentials and DFT found. Each semilocal method relaxed those, and any hybrid's or VASP's values are single points. A positive binding is a gain. One that breaks or much stretches a bond of the slab counts as reacted, and is used only where no other was found, or where most clusters react. A cluster is heaped if an atom sits on top of others, or stands over 1.2 Å above one and clearly further from the slab, so an upright one counts. Any other is called flat, and can be tilted, puckered or even three-dimensional. Either may be a saddle. This method missed our own marks against measurements. In r²SCAN+rVV10, dimers' binding on metals had a median error of 47% (0.09 eV; always guessing the measured median gives 34%), too strong in 6 of 14, with the right sign in 10 of 11 changes over 0.1 eV. Lone atoms' binding, nearly all on metals, had a median error of 26% (0.53 eV; always guessing the measured median gives 15%), too strong in 21 of 26, with the right sign in 48 of 62 changes over 0.1 eV. Whether the flat cluster of six is the lower gave the observed wetting in 50 of 59 pairs, and wrongly said 'wets' in 9 and 'does not wet' in 0, while guessing that metals alone are wetted gets 50. No nitride, silica or passivated face was among these. The search can miss a form's lowest cluster, and the slab, its mesh or a sheet's cell can be too small. A search of twice the effort from another seed, on 25 random pairs whose surface mostly stays intact, ended over 0.1 eV lower for 8 of 129 structures and as much higher for 1 (by at most 1.2 eV, or 11% of that one's binding against free atoms). It found 6 forms that the first hadn't, and missed 3. With a denser mesh (and a metal one layer thicker) or a wider sheet, the binding per atom of 12 clusters of four against free atoms moved by at most 0.09 eV (2%). Heaped less flat moved by at most 0.11 eV (10% of its mean size), but for one case whose new search missed the lowest heap, by 2.0 eV."], "members": [{"member": "2 atoms", "note": "Its own record lists doubts.", "PBEsol": -0.2, "r²SCAN+rVV10": 0.18, "RPBE": -0.32}, {"member": "3 atoms", "note": "Its own record lists doubts.", "PBEsol": -0.26, "r²SCAN+rVV10": 0.09, "RPBE": -0.37}, {"member": "4 atoms", "note": "Its own record lists doubts.", "PBEsol": -0.29, "r²SCAN+rVV10": 0.05, "RPBE": -0.4}, {"member": "5 atoms", "note": "Its own record lists doubts.", "PBEsol": -0.31, "r²SCAN+rVV10": 0.02, "RPBE": -0.42}, {"member": "6 atoms", "note": "Its own record lists doubts.", "PBEsol": -0.32, "r²SCAN+rVV10": -0.01, "RPBE": -0.43}], "agreement": {"margin": 0.04, "r²SCAN+rVV10 against PBEsol": {"on_each_member's_sign": {"agree": 0, "disagree": 3, "too_close_to_tell": 2}, "on_each_pair's_order": {"agree": 6, "disagree": 0, "too_close_to_tell": 4}, "mean_difference": 0.342, "mean_absolute_difference_as_percent_of_the_mean_size": 123.9, "mean_absolute_difference_in_changes_between_members_as_percent_of_their_mean_size": 55.2}, "RPBE against PBEsol": {"on_each_member's_sign": {"agree": 5, "disagree": 0}, "on_each_pair's_order": {"agree": 6, "disagree": 0, "too_close_to_tell": 4}, "mean_difference": -0.112, "mean_absolute_difference_as_percent_of_the_mean_size": 40.6, "mean_absolute_difference_in_changes_between_members_as_percent_of_their_mean_size": 6.9}}}, {"quantity": "heaped less flat, for the whole cluster (positive if flat is lower), in eV", "methods_and_checks": ["Slab DFT in our DFT code, on the lowest flat and heaped clusters that a search with learned potentials and DFT found. Each semilocal method relaxed those, and any hybrid's or VASP's values are single points. A positive binding is a gain. One that breaks or much stretches a bond of the slab counts as reacted, and is used only where no other was found, or where most clusters react. A cluster is heaped if an atom sits on top of others, or stands over 1.2 Å above one and clearly further from the slab, so an upright one counts. Any other is called flat, and can be tilted, puckered or even three-dimensional. Either may be a saddle. This method missed our own marks against measurements. In r²SCAN+rVV10, dimers' binding on metals had a median error of 47% (0.09 eV; always guessing the measured median gives 34%), too strong in 6 of 14, with the right sign in 10 of 11 changes over 0.1 eV. Lone atoms' binding, nearly all on metals, had a median error of 26% (0.53 eV; always guessing the measured median gives 15%), too strong in 21 of 26, with the right sign in 48 of 62 changes over 0.1 eV. Whether the flat cluster of six is the lower gave the observed wetting in 50 of 59 pairs, and wrongly said 'wets' in 9 and 'does not wet' in 0, while guessing that metals alone are wetted gets 50. No nitride, silica or passivated face was among these. The search can miss a form's lowest cluster, and the slab, its mesh or a sheet's cell can be too small. A search of twice the effort from another seed, on 25 random pairs whose surface mostly stays intact, ended over 0.1 eV lower for 8 of 129 structures and as much higher for 1 (by at most 1.2 eV, or 11% of that one's binding against free atoms). It found 6 forms that the first hadn't, and missed 3. With a denser mesh (and a metal one layer thicker) or a wider sheet, the binding per atom of 12 clusters of four against free atoms moved by at most 0.09 eV (2%). Heaped less flat moved by at most 0.11 eV (10% of its mean size), but for one case whose new search missed the lowest heap, by 2.0 eV."], "members": [{"member": "4 atoms", "note": "Its own record lists doubts.", "PBEsol": 2.45, "r²SCAN+rVV10": 2.04}, {"member": "5 atoms", "note": "Its own record lists doubts.", "PBEsol": 2.41, "r²SCAN+rVV10": 2.04}, {"member": "6 atoms", "note": "Its own record lists doubts.", "PBEsol": 1.26}], "agreement": {"margin": 0.05, "r²SCAN+rVV10 against PBEsol": {"on_each_member's_sign": {"agree": 2, "disagree": 0}, "on_each_pair's_order": {"agree": 0, "disagree": 0, "too_close_to_tell": 1}, "mean_difference": -0.39, "mean_absolute_difference_as_percent_of_the_mean_size": 16.0, "mean_absolute_difference_in_changes_between_members_as_percent_of_their_mean_size": null}}}]}